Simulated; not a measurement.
{"property": "how strain changes a point defect's energies", "host": "wurtzite AlN", "formula": "AlN", "defect": "Pd on a site of Al", "symbol": "Pd_Al", "method": "Plane-wave PAW DFT, in a supercell of 300 sites with one k-point at Γ, Gaussian smearing of 0.01 eV and no symmetry, at 0 K and without vibrations, dispersion or spin–orbit coupling. Each charge starts from its own lowest site, structure and spin, which a search of many sites, rebonded shapes and random moves had found in r²SCAN and HSE06, without strain. HSE06 relaxed the atoms to 0.005 eV/Å without strain, and to 0.01 at each strain of the series. DD-r²SCAN and r²SCAN each moved the atoms again, without strain. Each method has its own lattice and elastic constants, and its cutoff's middle is 510 eV in HSE06, 570 eV in DD-r²SCAN and 570 eV in r²SCAN. DD-r²SCAN is a dielectric-dependent global hybrid on r²SCAN, whose 23.6% of exact exchange is the inverse of r²SCAN's optical permittivity. G₀W₀ gives only the slope of the host's gap, on r²SCAN's orbitals and lattice and among 6×6×2 k-points, and warned that its gap or screening isn't converged. Each relaxed cell was searched for lower electronic states, with an open shell's net spin held. A strained one starts from the unstrained structure and magnetic order, so another form may come lower under strain. Dipoles come from the stress less the perfect supercell's, averaged over the defect's own symmetry. Charged formation energies have Kumagai and Oba's correction, with r²SCAN's static permittivity and its slope in the strain. Their dipoles take the band edge's own slope, in place of the program's estimated offset.", "known_error": "Against measurements, and as a share of their mean size, HSE06 missed the volumes of 12 dopants in Si, Ge, GaAs and diamond by 20% on average, the pressure shifts of 16 levels in Si, Ge, GaAs and InP by 19%, and the traceless dipoles of 6 defects in Si and diamond by 26%, with every clear sign right. Most of those levels' shifts are largely the band's own. No other host was checked, and so no oxide or nitride.", "definitions": "Strain and stress are positive in tension. The conventional cell's a lies along x and its b in the plane of x and y, and tensors are listed as xx, yy, zz, yz, xz and xy. The elastic dipole is minus the formation energy's slope in the strain, with the atoms' chemical potentials fixed. The relaxation volume is that energy's slope in the pressure, where 1 Å³ is 6.24 meV/GPa. It's the crystal's change of volume at a fixed number of sites. An atom's listed neighbours are only its nearest, and may leave out bonds that are over about a tenth longer. A charged defect's values depend on where its electrons go, and have the Fermi level tied to the valence band's top unless they name the conduction band. Where a strain splits either edge, dipoles and slopes take its mean, while the series takes the highest valence state and the lowest conduction one. Under biaxial strain the crystal is a film on the named plane with a free face, and under uniaxial stress a bar along the named direction with free sides, both by linear elasticity. Planes or directions that are alike in HSE06 are listed apart where another method tells them apart. They may be alike only by chance. Otherwise that method's state has less symmetry, or a slight distortion was averaged away in HSE06, and then which of them is singled out is arbitrary. Slopes are for the printed orientation under each equivalent plane or direction. The series takes at each sign the one that lowers the energy most, as if the defect could turn. Each charge is oriented and turned by itself, so the difference of two charges' printed slopes needn't be a level's. The values hold only for the printed form and its copies under the host's symmetry. Any form on an unlike site or along an unlike bond (basal instead of along c, or the reverse) wasn't strained, though it can lie close in energy and have slopes of the other sign.", "notes": ["By the search it can also take the charge -3, -2 and +2, at which it wasn't strained.", "In DD-r²SCAN the dipole of the charge -1 has other axes than in HSE06, so that state has turned or taken another distortion.", "At a biaxial strain of -2% in HSE06, the charge -1 may have changed its form, as an atom moved 0.23 Å and its energy is 43 meV lower than the stresses account for."], "host_crystal": {"space_group": "P6_3mc", "a_b_c_Å": {"HSE06": [3.105, 3.105, 4.968], "DD-r²SCAN": [3.094, 3.094, 4.951], "r²SCAN": [3.107, 3.107, 4.979]}, "volume_per_atom_Å3": {"HSE06": 10.37, "DD-r²SCAN": 10.26, "r²SCAN": 10.41}, "bulk_modulus_GPa": {"HSE06": 212, "DD-r²SCAN": 220, "r²SCAN": 210}, "elastic_constants_in_HSE06_GPa": {"C11": 406, "C12": 140, "C13": 110, "C33": 381, "C44": 123, "C66": 133}, "band_gap_eV": {"HSE06": 5.62, "DD-r²SCAN": 6.79, "r²SCAN": 4.91}, "gap_under_pressure_meV_per_GPa": {"HSE06": 43.7, "DD-r²SCAN": 43.8, "r²SCAN": 42.1, "G₀W₀": 47.5}, "dipole_to_add_per_unit_charge_for_the_conduction_band_in_HSE06_eV": [12.2, 12.2, 4.4, 0.0, 0.0, 0.0]}, "states": [{"charge": 1, "net_spin_μB": 2, "structure_in_HSE06": {"point_group_within_0.04_Å": "3m", "in_words": "One Pd has 4 N at 2.00 to 2.04 Å, and lies on a site of Al, which in the perfect crystal has 4 neighbours at a mean 1.89 Å. The largest moments, in μB, are 0.79 on Pd, 0.29 on N, 0.29 on N and 0.29 on N.", "nearest_atoms_Å": ["Pd 0.00 0.00 0.00", "N 0.00 0.00 2.00", "N 1.72 -0.99 -0.48", "N -1.72 -0.99 -0.48", "N 0.00 1.98 -0.48"]}, "Bader_charges_and_volumes_in_HSE06": "Pd +0.88 e and 14.2 Å³; the perfect host's Al +2.48 e and 3.7 Å³; the perfect host's N -2.48 e and 17.0 Å³", "elastic_dipole_eV": {"HSE06": [6.9, 6.9, 6.7, 0.0, 0.0, 0.0], "DD-r²SCAN": [7.3, 7.3, 7.0, 0.0, 0.0, 0.0], "r²SCAN": [7.3, 7.3, 7.7, 0.0, 0.0, 0.0]}, "relaxation_volume_Å3": {"HSE06": 5.2, "DD-r²SCAN": 5.2, "r²SCAN": 5.7}, "relaxation_volume_with_the_Fermi_level_at_the_conduction_band_Å3": {"HSE06": 12.2, "DD-r²SCAN": 12.2, "r²SCAN": 12.4}, "slopes_of_the_formation_energy": {"meV_per_%_of_biaxial_strain": {"(0 0 1)": {"HSE06": -99, "DD-r²SCAN": -106, "r²SCAN": -103}}, "meV_per_%_of_strain_under_uniaxial_stress": {"[1 0 0], [1 1 0], [0 1 0]": {"HSE06": -35, "DD-r²SCAN": -38, "r²SCAN": -37}}}}, {"charge": 0, "net_spin_μB": 3, "structure_in_HSE06": {"point_group_within_0.04_Å": "3m", "in_words": "One Pd has 4 N at 2.07 to 2.10 Å, and lies on a site of Al, which in the perfect crystal has 4 neighbours at a mean 1.89 Å. The largest moments, in μB, are 1.40 on Pd, 0.29 on N, 0.29 on N and 0.29 on N.", "nearest_atoms_Å": ["Pd 0.00 0.00 0.00", "N 1.71 -0.98 -0.64", "N -1.71 -0.98 -0.65", "N 0.00 1.97 -0.64", "N 0.00 0.00 2.10"]}, "Bader_charges_and_volumes_in_HSE06": "Pd +0.78 e and 14.9 Å³", "elastic_dipole_eV": {"HSE06": [8.9, 8.9, 9.7, 0.0, 0.0, 0.0], "DD-r²SCAN": [9.4, 9.4, 10.1, 0.0, 0.0, 0.0], "r²SCAN": [9.1, 9.1, 10.0, 0.0, 0.0, 0.0]}, "relaxation_volume_Å3": {"HSE06": 7.0, "DD-r²SCAN": 7.0, "r²SCAN": 7.2}, "slopes_of_the_formation_energy": {"meV_per_%_of_biaxial_strain": {"(0 0 1)": {"HSE06": -122, "DD-r²SCAN": -132, "r²SCAN": -127}}, "meV_per_%_of_strain_under_uniaxial_stress": {"[1 0 0], [1 1 0], [0 1 0]": {"HSE06": -43, "DD-r²SCAN": -47, "r²SCAN": -45}}}}, {"charge": -1, "net_spin_μB": 2, "structure_in_HSE06": {"point_group_within_0.04_Å": "m", "in_words": "One Pd has 4 N at 2.13 to 2.15 Å, and lies on a site of Al, which in the perfect crystal has 4 neighbours at a mean 1.89 Å. The host's other largest moves are N by 0.30 Å. The largest moments, in μB, are 1.14 on Pd, 0.19 on N, 0.17 on N and 0.11 on N.", "nearest_atoms_Å": ["Pd 0.00 0.00 0.00", "N -1.75 -1.03 -0.62", "N -0.04 -0.03 2.14", "N 1.73 -1.09 -0.63", "N -0.07 2.05 -0.64"]}, "Bader_charges_and_volumes_in_HSE06": "Pd +0.60 e and 15.8 Å³", "elastic_dipole_eV": {"HSE06": [14.3, 16.8, 3.8, 0.0, 0.1, -2.2], "DD-r²SCAN": [14.3, 18.5, 4.2, -0.3, 0.0, 0.0], "r²SCAN": [14.2, 16.9, 3.7, 0.0, 0.1, -2.3]}, "relaxation_volume_Å3": {"HSE06": 8.4, "DD-r²SCAN": 8.6, "r²SCAN": 8.5}, "relaxation_volume_with_the_Fermi_level_at_the_conduction_band_Å3": {"HSE06": 1.4, "DD-r²SCAN": 1.6, "r²SCAN": 1.7}, "slopes_of_the_formation_energy": {"meV_per_%_of_biaxial_strain": {"(0 0 1)": {"HSE06": -289, "DD-r²SCAN": -305, "r²SCAN": -290}}, "meV_per_%_of_strain_under_uniaxial_stress": {"[1 0 0]": {"HSE06": -86, "DD-r²SCAN": -81, "r²SCAN": -86}, "[1 1 0]": {"HSE06": -86, "DD-r²SCAN": -122, "r²SCAN": -86}, "[0 1 0]": {"HSE06": -135, "DD-r²SCAN": -122, "r²SCAN": -138}}}}], "levels": [{"transition": "(+1/0)", "above_the_valence_band_eV": {"HSE06": 1.15, "DD-r²SCAN": 1.5, "r²SCAN": 0.78}, "growth_of_its_distance_from_the_valence_band_meV_per_GPa": {"HSE06": 11, "DD-r²SCAN": 11, "r²SCAN": 10}, "growth_of_its_distance_from_the_conduction_band_meV_per_GPa": {"HSE06": 32, "DD-r²SCAN": 32, "r²SCAN": 33}}, {"transition": "(0/-1)", "above_the_valence_band_eV": {"HSE06": 2.52, "DD-r²SCAN": 3.01, "r²SCAN": 2.14}, "growth_of_its_distance_from_the_valence_band_meV_per_GPa": {"HSE06": 9, "DD-r²SCAN": 10, "r²SCAN": 8}, "growth_of_its_distance_from_the_conduction_band_meV_per_GPa": {"HSE06": 35, "DD-r²SCAN": 34, "r²SCAN": 34}}], "agreement_of_the_methods": "Each of the defect's volumes and slopes has 3 methods. Of the 17 that aren't close to zero, they agree on every sign, and their range is a median 7% of the largest size. They agree on the order of the charges' volumes.", "series_in_HSE06": {"hydrostatic_pressure": {"volume_change_%": [-1.5, 0.0, 1.5], "pressure_GPa": [3.27, 0.0, -3.08], "band_gap_eV": [5.761, 5.623, 5.485], "charge_+1": {"change_in_formation_energy_meV": [104, 0, -101], "the_same_at_the_conduction_band_meV": [242, 0, -239], "mean_distance_from_Pd_to_its_4_nearest_N_Å": [2.022, 2.031, 2.039]}, "charge_0": {"change_in_formation_energy_meV": [140, 0, -136], "mean_distance_from_Pd_to_its_4_nearest_N_Å": [2.069, 2.079, 2.089]}, "charge_-1": {"change_in_formation_energy_meV": [167, 0, -164], "mean_distance_from_Pd_to_its_4_nearest_N_Å": [2.128, 2.138, 2.149]}, "(+1/0)_above_the_valence_band_eV": [1.19, 1.153, 1.118], "(0/-1)_above_the_valence_band_eV": [2.545, 2.519, 2.491]}, "biaxial_strain_on_(0 0 1)": {"strain_%": [-2.0, -1.0, 0.0, 1.0, 2.0], "stress_GPa": [-10.51, -5.05, 0.0, 4.65, 8.92], "volume_change_per_unit_strain": 1.42, "band_gap_eV": [6.014, 5.84, 5.623, 5.405, 5.189], "rise_of_the_valence_top_beyond_its_mean_slope_meV": [28, -2, 0, -4, -15], "charge_+1": {"change_in_formation_energy_meV": [212, 94, 0, -106, -221], "the_same_at_the_conduction_band_meV": [603, 311, 0, -323, -655], "mean_distance_from_Pd_to_its_4_nearest_N_Å": [2.009, 2.019, 2.031, 2.043, 2.055]}, "charge_0": {"change_in_formation_energy_meV": [230, 119, 0, -124, -251], "mean_distance_from_Pd_to_its_4_nearest_N_Å": [2.058, 2.068, 2.079, 2.09, 2.102]}, "charge_-1": {"change_in_formation_energy_meV": [425, 283, 0, -288, -573], "mean_distance_from_Pd_to_its_4_nearest_N_Å": [2.117, 2.126, 2.138, 2.151, 2.165]}, "(+1/0)_above_the_valence_band_eV": [1.171, 1.178, 1.153, 1.135, 1.123], "(0/-1)_above_the_valence_band_eV": [2.714, 2.683, 2.519, 2.355, 2.197]}, "uniaxial_stress_along_[1 0 0]_unless_another_is_named": {"strain_%": [-1.0, 0.0, 1.0], "stress_GPa": [-3.53, 0.0, 3.35], "volume_change_per_unit_strain": 0.51, "band_gap_eV": [5.698, 5.623, 5.544], "charge_+1": {"change_in_formation_energy_meV": [32, 0, -38], "the_same_at_the_conduction_band_meV": [108, 0, -117], "mean_distance_from_Pd_to_its_4_nearest_N_Å": [2.027, 2.031, 2.035]}, "charge_0": {"change_in_formation_energy_meV": [41, 0, -45], "mean_distance_from_Pd_to_its_4_nearest_N_Å": [2.075, 2.079, 2.083]}, "charge_-1": {"direction": ["[1 0 0]", null, "[0 1 0]"], "change_in_formation_energy_meV": [72, 0, -138], "mean_distance_from_Pd_to_its_4_nearest_N_Å": [2.134, 2.138, 2.143]}, "(+1/0)_above_the_valence_band_eV": [1.162, 1.153, 1.146], "(0/-1)_above_the_valence_band_eV": [2.549, 2.519, 2.426]}}, "run_times": ["HSE06 relaxation and search for lower states of the perfect supercell, in the DFT code (300 atoms): 30 s on one H100.", "HSE06 relaxation and search for lower states, in the DFT code, 4 runs (300 atoms): 30 to 58 s each on one H200.", "HSE06 relaxations and searches for lower states under strain of the perfect supercell, in the DFT code, 4 runs (300 atoms): 50 to 97 s each on one H200.", "HSE06 relaxations and searches for lower states under strain, in the DFT code, 2 runs (300 atoms): 222 to 374 s each on one H200.", "HSE06 relaxations and searches for lower states under strain, in the DFT code (300 atoms): 208 s on one H100.", "DD-r²SCAN relaxation and search for lower states of the perfect supercell, in the DFT code (300 atoms): 43 s on one H200.", "DD-r²SCAN relaxation and search for lower states, in the DFT code, 3 runs (300 atoms): 44 to 108 s each on one H200.", "r²SCAN relaxation and search for lower states of the perfect supercell, in the DFT code (300 atoms): 66 s on 16 vCPUs (AMD EPYC).", "r²SCAN relaxation and search for lower states, in the DFT code, 3 runs (300 atoms): 154 to 682 s each on 16 vCPUs (AMD EPYC, Intel Xeon)."]}